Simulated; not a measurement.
{"property": "segregation of a dopant, solute or vacancy to a planar fault", "host": "Ru", "host_structure": "hcp", "fault": "top of the slip by 1/3[1 -1 0 0] on (0 0 0 1)", "guest": "Re on a site of Ru", "series": ["Guests on sites of Ru at the top of the slip by 1/3[1 -1 0 0] on (0 0 0 1) in hcp Ru"], "definition": "A segregation energy is that of the cell with the guest at a site, less that with it at the reference, 9.7 Å from the fault's middle. A negative one means that the fault binds the guest. The crystal has slipped by 0.56 of the vector, where its energy is highest, so a negative one lowers the barrier to slip.", "method": "r²SCAN, with plane waves and PAW, in a fixed periodic cell of 120 sites, in which the faults lie 21 Å apart and the guest 9.4 Å from its images. The learned potential PET-MAD, which knows no charge, relaxed 15 starts, with the guest or its neighbours pushed off each site. r²SCAN relaxed every atom, from each ideal site, keeping each start's symmetry, with each atomic plane's centre held sideways. The plane waves faded out smoothly about a cutoff of 450 eV, with Gaussian smearing of 0.2 eV, and energies are taken to zero width. It was relaxed on 4×4×1 k-points, and its energy is on 7×7×2. The DFT code's search for lower electronic states ran on each final structure, on the coarser mesh, and included magnetic ones. PBEsol and RPBE repeated the main sites as single points on r²SCAN's structures, at 360 and 360 eV. The structures were scaled by 0.996 for PBEsol and 1.011 for RPBE, which brings the pure host to that functional's own volume. There is no spin–orbit coupling, and no vibration or temperature. Neighbours are listed out to 3.22 Å, or to 1.22 times the nearest one's distance if that is more.", "known_errors": "These segregation energies haven't been checked against measurements. Wider or longer cells, or denser k-meshes, moved the energies of ten substitutional solutes in nonmagnetic elemental metals by 0.005 eV (5%) on average, and at most by 0.02. Larger cells weren't tried in compounds. A search with three times the starts and no symmetry changed one of 13 cases drawn at random, none of them an interstitial, by over 0.01 eV. That was Ni in TiN, by 0.06, which can leave its site in several directions. A metal's expansion is an estimate, corrected by the finer mesh's stress and a guessed stiffness, and can differ by 0.05 Å from its relaxed structure's.", "doubts": ["Some of these results are doubtful; see the notes after them."], "segregation_energy_on_the_site_nearest_the_fault's_middle_eV": {"r2SCAN": 0.048, "PBEsol": 0.043, "RPBE": 0.056}, "agreement": "The methods agree on the sign. They span 0.013, or 27% of their mean size.", "lowest_site_near_the_fault": {"height_ang": -3.25, "segregation_energy_eV": {"r2SCAN": -0.048, "PBEsol": -0.043, "RPBE": -0.045}}, "sites": [{"height_ang": -1.15, "segregation_energy_eV": {"r2SCAN": 0.048, "PBEsol": 0.043, "RPBE": 0.056}, "r2SCAN": {"without_the_guest": {"neighbours_ang": "3 Ru at 2.618, 2 Ru at 2.673, 6 Ru at 2.704, 1 Ru at 3.219", "bader_charge_e": -0.02}, "neighbours_ang": "2 Ru at 2.630, 1 Ru at 2.638, 2 Ru at 2.662, 4 Ru at 2.695, 2 Ru at 2.714, 1 Ru at 3.216", "move_off_the_site_ang": 0.02, "bader_charge_e": 0.32, "segregation_on_the_coarser_mesh_eV": 0.054}}, {"height_ang": -3.25, "segregation_energy_eV": {"r2SCAN": -0.048, "PBEsol": -0.043, "RPBE": -0.045}, "r2SCAN": {"without_the_guest": {"neighbours_ang": "3 Ru at 2.618, 3 Ru at 2.633, 6 Ru at 2.704", "bader_charge_e": 0.02}, "neighbours_ang": "3 Ru at 2.614, 1 Ru at 2.637, 2 Ru at 2.642, 6 Ru at 2.706", "move_off_the_site_ang": 0.01, "bader_charge_e": 0.38, "segregation_on_the_coarser_mesh_eV": -0.04}}, {"height_ang": -5.37, "segregation_energy_eV": {"r2SCAN": 0.012}, "r2SCAN": {"without_the_guest": {"neighbours_ang": "3 Ru at 2.633, 3 Ru at 2.654, 6 Ru at 2.704", "bader_charge_e": 0.0}, "neighbours_ang": "3 Ru at 2.632, 3 Ru at 2.654, 6 Ru at 2.706", "move_off_the_site_ang": 0.0, "bader_charge_e": 0.35, "segregation_on_the_coarser_mesh_eV": 0.008}}, {"height_ang": -7.52, "segregation_energy_eV": {"r2SCAN": 0.034}, "r2SCAN": {"without_the_guest": {"neighbours_ang": "3 Ru at 2.643, 3 Ru at 2.654, 6 Ru at 2.704", "bader_charge_e": -0.01}, "neighbours_ang": "3 Ru at 2.641, 3 Ru at 2.655, 6 Ru at 2.706", "move_off_the_site_ang": 0.0, "bader_charge_e": 0.34, "segregation_on_the_coarser_mesh_eV": 0.035}}, {"height_ang": 9.65, "role": "the reference", "stands_at_eV": 0.0, "r2SCAN": {"without_the_guest": {"neighbours_ang": "3 Ru at 2.636, 3 Ru at 2.643, 6 Ru at 2.704", "bader_charge_e": 0.0}, "neighbours_ang": "3 Ru at 2.635, 3 Ru at 2.643, 6 Ru at 2.706", "move_off_the_site_ang": 0.0, "bader_charge_e": 0.36}}], "change_in_the_fault's_energy_for_each_percent_of_those_sites_mJ_per_m2": {"about": "It's an estimate for dilute guests spread at random, with no segregation. One part sums the energies on the 6 atomic planes of Ru nearest the fault, and is uncertain by about 5.2, from the reference alone. The other is from the fault's own stress, as each per cent changes the lattice by +0.027%, taken as alike along all axes.", "r2SCAN": 0.9, "its_parts": {"from_the_sites": 0.6, "from_the_lattice": 0.3}}, "relaxation_volume_at_the_reference_from_the_cell's_pressure_r2SCAN_ang3": 1.1, "clean_fault_r2SCAN": {"energy_mJ_per_m2": 1026, "expansion_along_the_normal_ang": 0.11, "volume_for_each_site_ang3": 13.57}, "perfect_crystal_r2SCAN": {"space_group": "P6_3/mmc (194)", "unstrained_cell_to_which_the_indices_refer": {"a_ang": 2.704, "b_ang": 2.704, "c_ang": 4.263, "alpha": 90.0, "beta": 90.0, "gamma": 120.0}, "bulk_modulus_at_fixed_shape_and_sites_GPa": 338}, "structures_r2SCAN": {"about": "The atoms are those nearest the guest, in Å from it, with z along the fault's normal.", "cell_ang": [[8.113, -4.684, 0.0], [0.0, 9.368, 0.0], [0.0, 0.874, 21.427]], "at_a_height_of_-1.15_ang": ["Re 0.000 0.000 0.000", "Ru -1.348 -0.784 -2.117", "Ru 1.348 -0.784 -2.117", "Ru 0.000 1.560 -2.127", "Ru -1.364 0.084 2.285", "Ru 1.364 0.084 2.285", "Ru 1.362 2.324 -0.021", "Ru -1.362 2.324 -0.021", "Ru -1.338 -2.339 -0.013", "Ru 1.338 -2.339 -0.013", "Ru 2.714 0.001 -0.026", "Ru -2.714 0.001 -0.026", "Ru 0.000 -2.252 2.296", "Ru 0.000 2.435 2.285", "Ru 2.705 1.558 -2.124", "Ru -2.705 1.558 -2.124", "Ru 0.000 -3.129 -2.119", "Ru -2.707 -2.257 2.285", "Ru 2.707 -2.257 2.285", "Ru 0.000 -0.004 -4.239", "Ru 2.708 2.439 2.290", "Ru -2.708 2.439 2.290", "Ru 0.000 0.870 4.388", "Ru -1.354 3.897 -2.122", "Ru -2.703 -3.126 -2.120", "Ru 2.703 -3.126 -2.120", "Ru 4.044 0.091 2.289", "Ru -4.044 0.091 2.289", "Ru 0.000 4.676 -0.017", "Ru 4.050 2.339 -0.020"], "at_the_reference": ["Re 0.000 0.000 0.000", "Ru 1.354 0.782 2.121", "Ru 0.000 -1.564 2.121", "Ru -1.354 0.782 2.121", "Ru 1.354 0.782 -2.131", "Ru 0.000 -1.564 -2.131", "Ru -1.354 0.782 -2.131", "Ru 1.347 2.347 0.000", "Ru 2.706 -0.007 0.000", "Ru -1.359 -2.340 0.000", "Ru 1.359 -2.340 0.000", "Ru -2.706 -0.007 0.000", "Ru -1.347 2.347 0.000", "Ru -2.706 -1.562 2.126", "Ru 2.706 -1.562 2.126", "Ru 0.000 3.126 2.126", "Ru -2.706 -1.562 -2.136", "Ru 2.706 -1.562 -2.136", "Ru 0.000 3.125 -2.136", "Ru 0.000 0.000 4.252", "Ru 0.000 0.000 -4.273", "Ru 2.704 3.121 2.124", "Ru 4.055 0.781 2.124", "Ru 1.351 -3.902 2.124", "Ru -4.055 0.781 2.124", "Ru -2.704 3.121 2.124", "Ru -2.704 3.122 -2.133", "Ru 4.055 0.781 -2.134", "Ru -1.352 -3.903 -2.134", "Ru 1.352 -3.903 -2.134"]}, "notes_on_the_results": {"doubts": ["The two farthest sites differ by 0.034 eV, or 71% of the largest energy near the fault, so the reference is that uncertain."]}, "run_times": ["r²SCAN relaxation of the perfect crystal, in the DFT code (2 atoms): 19 s on 8 vCPUs (AMD EPYC).", "r²SCAN single points of the perfect crystal, in the DFT code (10 atoms): 38 s on 8 vCPUs (AMD EPYC).", "r²SCAN relaxations and single points along a slip, in the DFT code, 2 runs (10 atoms): 110 to 1,107 s each on 16 vCPUs (AMD EPYC).", "a search of a guest's sites and forms on the learned potential PET-MAD (120 atoms): 56 s on 16 vCPUs (AMD EPYC).", "r²SCAN runs of the wide cell without a guest, in the DFT code, 2 runs (120 atoms): 167 to 1,197 s each on 16 vCPUs (AMD EPYC).", "r²SCAN relaxation and single point of a guest at one site, in the DFT code, 5 runs (120 atoms): 2,091 to 2,555 s each on 16 vCPUs (AMD EPYC).", "PBEsol search for the perfect crystal's volume, in the DFT code (2 atoms): 7 s on 8 vCPUs (AMD EPYC).", "PBEsol single points on r²SCAN's structures, in the DFT code, 3 runs (120 atoms): 748 to 953 s each on 16 vCPUs (AMD EPYC).", "RPBE search for the perfect crystal's volume, in the DFT code (2 atoms): 9 s on 8 vCPUs (AMD EPYC).", "RPBE single points on r²SCAN's structures, in the DFT code, 3 runs (120 atoms): 865 to 1,082 s each on 16 vCPUs (AMD EPYC)."]}